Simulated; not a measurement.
{"material": "P4/nmm SmSF(001) on I4/mmm Ca₄Sb₂O(001)", "family": "junctions of semiconductors and insulators", "design": {"substrate": "Ca4Sb2O", "film": "SmSF", "fit": 1}, "method": "One abrupt interface between two stoichiometric slabs in vacuum, at 0 K, with the film strained to the substrate. Indices are on the axes of each space group's standard setting. Each crystal was relaxed beforehand in r²SCAN+rVV10 in VASP. The learned potential PET-MAD ranked its faces and endings, and with D3 chose the arrangement, and but for magnetic metals and some other magnets set the film's thinning and inner displacements and each slab's far face, which DFT holds as they are. r²SCAN+rVV10 in our DFT code (PAW, 480 eV, dipole correction) relaxed up to 6 Å on each side of the interface, and the same atoms of each slab alone, for up to three pairs of endings. The values are those of the pair with the highest work of separation less the cost of its two cuts, which is the potential's less what the bare slabs gain in DFT. Band edges are those of the unstrained bulk crystals in HSE06, plus any spin–orbit shift from r²SCAN in VASP, lined up by the atoms' potentials in each slab's middle, and followed to the interface along any field there.", "check_against_measurements": {"summary": "The valence offsets were compared with published measurements on 103 pairs, whatever face was measured, and the conduction offsets on 40, many of them derived from measured gaps. They were 0.91 and 0.93 eV off (root mean square). Half of the valence offsets were within 0.38 eV, but 19 missed by over 1 eV, and the worst by 3.9 eV. Sorted afterwards, those with a face that is said to be made neutral by a partly filled plane, or with a warning of a field, did no better than predicting no change, and those with a gap of over 6 eV were about 1.2 eV off. The work and the dipole are unchecked. About a fifth of the library was added after this comparison: most of its magnets, ordered alloys and semimetals, every crystal of over 24 atoms, and those with Pr, Nd or a noble gas.", "properties": {"valence offset": {"bar": "missed, with a mean error in a change of 0.92 eV, against a bar of 0.35 and 1.76 for predicting no change", "least_change_taken_as_resolved": "0.95 eV"}, "conduction offset": {"bar": "missed, with a mean error in a change of 0.70 eV, against a bar of 0.35 and 1.42 for predicting no change", "least_change_taken_as_resolved": "0.95 eV"}}}, "known_limit": "Where our DFT code holds a lanthanide's 4f shell in the core, it uses pslibrary's PAW files with an added f projector. That projector was set by agreement with VASP, so a repeat in VASP isn't wholly independent. Our DFT code often warns that a k-mesh, which is shifted off Γ, lacks the crystal's symmetry. For 107 bulk crystals with that warning, the HSE06 gaps were within 0.1 eV of VASP's. Its effect on the slabs is untested.", "warnings": ["The 4f electrons of Sm are held in the core, as for a trivalent atom, by pslibrary's PAW files with an added f projector that was set by agreement with VASP.", "Nothing tests how far the two crystals would react in time, or whether this interface could be grown. Other faces, endings or oxygen contents can give very different values."], "caution": "Some of these results are doubtful; see the notes after them.", "substrate": {"formula": "Ca4Sb2O", "space_group": "I4/mmm", "lattice_lengths_A": [4.679, 4.679, 16.253], "face": "(001)", "cells_in_the_ending": 1, "outer_planes_before_relaxing": "Ca, Sb at 0.4 Å, Ca₂O at 2.7 Å", "on_the_relaxed_bare_face": "each element's outermost atom lies at a depth of 0.0 Å for Ca, 0.2 Å for Sb and 2.5 Å for O", "hse06_gap_eV": 1.36, "r2scan_rvv10_gap_without_spin_orbit_coupling_eV": 1.24, "spin_orbit_coupling_included": true, "bare_ionisation_energy_eV": 4.02, "bare_electron_affinity_eV": 2.66}, "film": {"formula": "SmSF", "space_group": "P4/nmm", "lattice_lengths_A": [3.866, 3.866, 6.854], "face": "(001)", "cells_in_the_ending": 1, "outer_planes_before_relaxing": "S, Sm at 0.9 Å, F₂ at 2.4 Å", "on_the_relaxed_bare_face": "each element's outermost atom lies at a depth of 0.0 Å for S, 1.0 Å for Sm and 2.6 Å for F", "note": "The lattice lengths are the unstrained crystal's, and the bare levels the strained film's.", "hse06_gap_eV": 2.04, "r2scan_rvv10_gap_without_spin_orbit_coupling_eV": 1.6, "spin_orbit_coupling_included": true, "bare_ionisation_energy_eV": 7.25, "bare_electron_affinity_eV": 5.21}, "fit": "8 cells of SmSF(001) on 5 of Ca₄Sb₂O(001), with [1-10] along [2-10], in 109.5 Å² and 249 atoms; the film is strained by −4.3% and −4.3% in the plane and +5.1% along its normal", "values": {"valence_offset_eV": -2.34, "conduction_offset_eV": -1.67, "work_of_separation_J_per_m2": 0.42, "shortest_distance_across_A": 2.87, "interface_dipole_eV": 0.88, "alignment": "a broken gap (type III), with the lower conduction edge in SmSF and the higher valence edge in Ca₄Sb₂O"}, "standard_errors": {"valence_offset_eV": 0.2, "conduction_offset_eV": 0.2, "interface_dipole_eV": 0.2}, "definitions": {"valence_offset_eV": "The film's valence edge less the substrate's.", "conduction_offset_eV": "The film's conduction edge less the substrate's.", "work_of_separation_J_per_m2": "The energy to part the interface into two relaxed slabs, with the film still strained.", "shortest_distance_across_A": "The shortest distance between an atom of the substrate and one of the film.", "interface_dipole_eV": "How far joining raises the film's levels against the substrate's, from where a common vacuum level puts them.", "standard_errors": "Rough allowances for tied endings, a field in a slab, charge in r²SCAN's bands or a semimetal's gap on the k-mesh. They aren't statistical, and leave out the method's own error."}, "search": ["the learned potential PET-MAD, with D3's dispersion, relaxed 32 placings, and has a work of separation of 0.55 J/m² for this one", "Ca₄Sb₂O ends, before relaxing and in one cell of its face, in Ca, Sb at 0.4 Å, Ca₂O at 2.7 Å", "SmSF ends, before relaxing and in one cell of its face, in S, Sm at 0.9 Å, F₂ at 2.4 Å", "the potential has no spin, and was given Y in place of Sm"], "other_endings": [], "bonding": "shortest distance across 2.87 Å (S–Ca, the film's atom first); contacts within 1.17 times their covalent radii and 0.7 Å of both atoms' shortest: S–Ca 5.5 per nm² at 2.87–3.27 Å", "structure": {"cell_A": [[4.679, 9.358, 0.0], [-9.358, 4.679, 0.0], [0.0, 0.0, 57.6]], "symbols": "Ca Sb Ca Ca O Sb Ca Ca Sb Ca Ca O Sb Ca Ca Sb Ca Ca O Sb Ca Ca Sb Ca Ca O Sb Ca Ca Sb Ca Ca O Sb Ca Ca Sb Ca Ca O Sb Ca Ca Sb Ca Ca O Sb Ca Ca Sb Ca Ca O Sb Ca Ca Sb Ca Ca O Sb Ca Ca Sb Ca Ca O Sb Ca Ca Sb Ca Ca O Sb Ca Ca Sb Ca Ca O Sb Ca Ca Sb Ca Ca O Sb Ca Ca Sb Ca Ca O Sb Ca Ca Sb Ca Ca O Sb Ca S Sm F F Sm S S Sm F F Sm S S Sm F F Sm S S Sm F F Sm S S Sm F F Sm S S Sm F F Sm S S Sm F F Sm S S Sm F F Sm S S Sm F F Sm S S Sm F F Sm S S Sm F F Sm S S Sm F F Sm S S Sm F F Sm S S Sm F F Sm S S Sm F F Sm S S Sm F F Sm S S Sm F F Sm S S Sm F F Sm S S Sm F F Sm S S Sm F F Sm S S Sm F F Sm S S Sm F F Sm S S Sm F F Sm S S Sm F F Sm S", "substrate_atoms": 105, "positions_from_the_learned_potential_A": [[-4.68, 4.68, 6.92], [-2.34, 7.02, 7.16], [-2.34, 9.35, 9.45], [0.0, 7.02, 9.45], [-0.0, 9.36, 9.39], [-2.34, 7.02, 11.72], [-0.0, 9.36, 12.14], [-2.34, 7.02, 14.89], [-0.0, 9.36, 15.32], [-0.0, 7.02, 17.58], [-2.34, 9.36, 17.58], [-2.34, 7.02, 17.58], [-0.0, 9.36, 19.84], [-2.34, 7.02, 20.27], [-4.68, 4.68, 23.02], [-2.34, 7.02, 23.44], [-2.35, 4.69, 25.73], [-4.68, 7.05, 25.73], [-4.68, 4.69, 25.71], [-2.34, 7.07, 27.95], [0.14, 9.41, 28.73], [-4.68, 9.36, 6.92], [-2.34, 11.7, 7.16], [-7.02, 4.68, 9.45], [0.0, 11.7, 9.45], [-4.68, 4.68, 9.39], [-2.34, 11.7, 11.72], [-4.68, 4.68, 12.14], [-2.34, 11.7, 14.89], [-4.68, 4.68, 15.32], [-0.0, 11.7, 17.58], [-7.02, 4.68, 17.58], [-2.34, 11.7, 17.58], [-4.68, 4.68, 19.84], [-2.34, 11.7, 20.27], [-4.68, 9.36, 23.02], [-2.34, 11.7, 23.44], [-2.33, 9.36, 25.73], [-4.66, 11.67, 25.69], [-4.67, 9.36, 25.47], [-2.32, 11.72, 28.0], [-4.76, 4.72, 28.4], [-4.68, 14.04, 6.92], [-7.02, 7.02, 7.16], [-7.02, 9.35, 9.45], [-4.68, 7.02, 9.45], [-4.68, 9.36, 9.39], [-7.02, 7.02, 11.72], [-4.68, 9.36, 12.14], [-7.02, 7.02, 14.89], [-4.68, 9.36, 15.32], [-4.68, 7.02, 17.58], [2.34, 4.68, 17.58], [-7.02, 7.02, 17.58], [-4.68, 9.36, 19.84], [-7.02, 7.02, 20.27], [-9.36, 4.68, 23.02], [-7.02, 7.02, 23.44], [-7.02, 4.68, 25.69], [-0.01, 2.33, 25.69], [-4.68, 14.02, 25.66], [-7.07, 7.02, 27.98], [-4.7, 9.43, 28.71], [0.0, 4.68, 6.92], [2.34, 7.02, 7.16], [2.34, 9.35, 9.45], [-4.68, 11.7, 9.45], [-4.68, 14.04, 9.39], [2.34, 7.02, 11.72], [4.68, 9.36, 12.14], [2.34, 7.02, 14.89], [4.68, 9.36, 15.32], [-4.68, 11.7, 17.58], [2.34, 9.36, 17.58], [2.34, 7.02, 17.58], [4.68, 9.36, 19.84], [2.34, 7.02, 20.27], [0.0, 4.68, 23.02], [2.34, 7.02, 23.44], [-7.01, 9.36, 25.72], [0.0, 7.03, 25.74], [-0.01, 4.67, 25.7], [2.38, 6.99, 27.97], [-4.66, 14.0, 28.33], [0.0, 9.36, 6.92], [-2.34, 2.34, 7.16], [-2.34, 4.68, 9.45], [0.0, 2.34, 9.45], [-0.0, 4.68, 9.39], [-2.34, 2.34, 11.72], [-0.0, 4.68, 12.14], [-2.34, 2.34, 14.89], [-0.0, 4.68, 15.32], [-0.0, 2.34, 17.58], [-2.34, 4.68, 17.58], [-2.34, 2.34, 17.58], [-0.0, 4.68, 19.84], [-2.34, 2.34, 20.27], [0.0, 9.36, 23.02], [-2.34, 2.34, 23.44], [2.32, 9.34, 25.69], [-0.0, 11.68, 25.72], [0.0, 9.35, 25.47], [-2.35, 2.28, 27.95], [-0.03, 4.56, 28.43], [-8.01, 6.74, 50.68], [-6.84, 9.08, 49.67], [0.76, 3.82, 48.12], [-6.26, 7.33, 48.12], [-8.02, 6.74, 46.54], [-6.84, 9.08, 45.67], [-8.01, 6.74, 43.54], [-6.84, 9.08, 42.59], [0.76, 3.82, 41.0], [-6.26, 7.33, 41.0], [-8.01, 6.74, 39.4], [-6.84, 9.08, 38.46], [-8.01, 6.74, 36.33], [-6.84, 9.08, 35.51], [0.81, 3.82, 33.88], [-6.27, 7.3, 33.85], [-7.99, 6.77, 32.25], [-6.8, 9.12, 31.3], [-5.67, 11.42, 50.68], [-4.5, 13.76, 49.67], [3.1, 8.5, 48.12], [-3.92, 12.01, 48.12], [-5.68, 11.42, 46.54], [-4.5, 13.76, 45.67], [-5.67, 11.42, 43.54], [-4.51, 13.76, 42.59], [3.1, 8.5, 41.0], [-3.92, 12.01, 41.0], [-5.68, 11.42, 39.4], [-4.5, 13.76, 38.46], [-5.67, 11.42, 36.33], [-4.5, 13.77, 35.44], [3.1, 8.53, 33.83], [-3.93, 12.02, 33.81], [-5.7, 11.43, 32.32], [-4.53, 13.78, 31.23], [-2.16, 12.59, 50.68], [-5.67, 5.57, 49.67], [-7.43, 4.99, 48.12], [-5.09, 3.82, 48.12], [-2.17, 12.59, 46.54], [-5.67, 5.57, 45.67], [-2.17, 12.59, 43.54], [-5.68, 5.57, 42.59], [-7.43, 4.99, 41.0], [-5.09, 3.82, 41.0], [-2.17, 12.59, 39.4], [-5.67, 5.57, 38.46], [-2.17, 12.59, 36.33], [-5.69, 5.56, 35.49], [-7.42, 4.98, 33.78], [-5.09, 3.79, 33.86], [-2.16, 12.57, 32.24], [-5.57, 5.52, 31.27], [-3.33, 4.41, 50.68], [-2.16, 6.74, 49.67], [-3.92, 6.16, 48.12], [-1.58, 4.99, 48.12], [-3.34, 4.4, 46.54], [-2.16, 6.74, 45.67], [-3.33, 4.4, 43.54], [-2.17, 6.74, 42.59], [-3.92, 6.16, 41.0], [-1.58, 4.99, 41.0], [-3.34, 4.4, 39.4], [-2.16, 6.74, 38.46], [-3.33, 4.4, 36.33], [-2.17, 6.74, 35.57], [-3.94, 6.13, 33.93], [-1.56, 4.97, 33.95], [-3.3, 4.41, 32.43], [-2.14, 6.74, 31.5], [-4.5, 7.91, 50.68], [-3.33, 10.25, 49.67], [-5.09, 9.67, 48.12], [-2.75, 8.5, 48.12], [-4.51, 7.91, 46.54], [-3.33, 10.25, 45.67], [-4.5, 7.91, 43.54], [-3.34, 10.25, 42.59], [-5.09, 9.67, 41.0], [-2.75, 8.5, 41.0], [-4.51, 7.91, 39.4], [-3.33, 10.25, 38.46], [-4.5, 7.91, 36.33], [-3.35, 10.26, 35.52], [-5.11, 9.68, 33.9], [-2.78, 8.51, 33.95], [-4.49, 7.89, 32.46], [-3.4, 10.16, 31.31], [-0.99, 9.08, 50.68], [0.17, 11.42, 49.67], [-1.58, 10.84, 48.12], [0.76, 9.67, 48.12], [-1.0, 9.08, 46.54], [0.17, 11.42, 45.67], [-1.0, 9.08, 43.54], [0.17, 11.42, 42.59], [-1.58, 10.84, 41.0], [0.76, 9.67, 41.0], [-1.0, 9.08, 39.4], [0.17, 11.42, 38.46], [-1.0, 9.08, 36.33], [0.17, 11.43, 35.51], [-1.62, 10.86, 33.86], [0.76, 9.7, 33.91], [-1.02, 9.07, 32.5], [0.16, 11.35, 31.29], [2.52, 10.25, 50.68], [-0.99, 3.23, 49.67], [-2.75, 2.65, 48.12], [-0.41, 1.48, 48.12], [2.51, 10.25, 46.54], [-1.0, 3.23, 45.67], [2.51, 10.25, 43.54], [-1.0, 3.24, 42.59], [-2.75, 2.65, 41.0], [-0.41, 1.48, 41.0], [2.51, 10.25, 39.4], [-1.0, 3.23, 38.46], [2.51, 10.25, 36.33], [-0.98, 3.22, 35.51], [-2.72, 2.64, 33.85], [-0.39, 1.5, 33.81], [2.5, 10.28, 32.31], [-0.92, 3.35, 31.3], [0.18, 5.58, 50.68], [1.34, 7.91, 49.67], [-0.41, 7.33, 48.12], [1.93, 6.16, 48.12], [0.17, 5.57, 46.54], [1.34, 7.91, 45.67], [0.17, 5.57, 43.54], [1.34, 7.91, 42.59], [-0.41, 7.33, 41.0], [1.93, 6.16, 41.0], [0.17, 5.57, 39.4], [1.34, 7.91, 38.46], [0.17, 5.57, 36.33], [1.35, 7.92, 35.54], [-0.4, 7.34, 33.97], [1.94, 6.2, 33.88], [0.17, 5.61, 32.47], [1.23, 7.98, 31.34]], "relaxed_positions_A": [[-4.68, 4.68, 6.92], [-2.34, 7.02, 7.16], [-2.34, 9.35, 9.45], [0.0, 7.02, 9.45], [-0.0, 9.36, 9.39], [-2.34, 7.02, 11.72], [0.0, 9.36, 12.14], [-2.34, 7.02, 14.89], [0.0, 9.36, 15.32], [0.0, 7.02, 17.58], [-2.34, 9.36, 17.58], [-2.34, 7.02, 17.58], [0.0, 9.36, 19.84], [-2.34, 7.02, 20.27], [-4.68, 4.68, 23.02], [-2.34, 7.02, 23.44], [-2.35, 4.69, 25.72], [-4.68, 7.05, 25.71], [-4.68, 4.69, 25.74], [-2.34, 7.07, 27.93], [0.15, 9.4, 28.62], [-4.68, 9.36, 6.92], [-2.34, 11.7, 7.16], [-7.02, 4.68, 9.45], [0.0, 11.7, 9.45], [-4.68, 4.68, 9.39], [-2.34, 11.7, 11.72], [-4.68, 4.68, 12.14], [-2.34, 11.7, 14.89], [-4.68, 4.68, 15.32], [0.0, 11.7, 17.58], [-7.02, 4.68, 17.58], [-2.34, 11.7, 17.58], [-4.68, 4.68, 19.84], [-2.34, 11.7, 20.27], [-4.68, 9.36, 23.02], [-2.34, 11.7, 23.44], [-2.32, 9.37, 25.71], [-4.67, 11.68, 25.68], [-4.67, 9.36, 25.57], [-2.31, 11.73, 27.97], [-4.78, 4.72, 28.34], [-4.68, 14.04, 6.92], [-7.02, 7.02, 7.16], [-7.02, 9.35, 9.45], [-4.68, 7.02, 9.45], [-4.68, 9.36, 9.39], [-7.02, 7.02, 11.72], [-4.68, 9.36, 12.14], [-7.02, 7.02, 14.89], [-4.68, 9.36, 15.32], [-4.68, 7.02, 17.58], [2.34, 4.68, 17.58], [-7.02, 7.02, 17.58], [-4.68, 9.36, 19.84], [-7.02, 7.02, 20.27], [-9.36, 4.68, 23.02], [-7.02, 7.02, 23.44], [-7.02, 4.68, 25.68], [-0.01, 2.33, 25.68], [-4.68, 14.03, 25.68], [-7.06, 7.02, 27.95], [-4.67, 9.45, 28.55], [0.0, 4.68, 6.92], [2.34, 7.02, 7.16], [2.34, 9.35, 9.45], [-4.68, 11.7, 9.45], [-4.68, 14.04, 9.39], [2.34, 7.02, 11.72], [4.68, 9.36, 12.14], [2.34, 7.02, 14.89], [4.68, 9.36, 15.32], [-4.68, 11.7, 17.58], [2.34, 9.36, 17.58], [2.34, 7.02, 17.58], [4.68, 9.36, 19.84], [2.34, 7.02, 20.27], [0.0, 4.68, 23.02], [2.34, 7.02, 23.44], [-7.01, 9.36, 25.71], [0.0, 7.03, 25.73], [-0.01, 4.68, 25.77], [2.39, 6.99, 27.94], [-4.66, 14.01, 28.29], [0.0, 9.36, 6.92], [-2.34, 2.34, 7.16], [-2.34, 4.68, 9.45], [0.0, 2.34, 9.45], [-0.0, 4.68, 9.39], [-2.34, 2.34, 11.72], [0.0, 4.68, 12.14], [-2.34, 2.34, 14.89], [0.0, 4.68, 15.32], [0.0, 2.34, 17.58], [-2.34, 4.68, 17.58], [-2.34, 2.34, 17.58], [0.0, 4.68, 19.84], [-2.34, 2.34, 20.27], [0.0, 9.36, 23.02], [-2.34, 2.34, 23.44], [2.33, 9.34, 25.67], [0.0, 11.68, 25.71], [0.0, 9.35, 25.52], [-2.36, 2.29, 27.93], [-0.03, 4.57, 28.33], [-8.01, 6.74, 50.77], [-6.84, 9.08, 49.77], [0.77, 3.82, 48.21], [-6.25, 7.33, 48.21], [-8.01, 6.74, 46.64], [-6.84, 9.08, 45.76], [-8.01, 6.74, 43.63], [-6.84, 9.08, 42.69], [0.76, 3.82, 41.1], [-6.26, 7.33, 41.1], [-8.01, 6.74, 39.5], [-6.84, 9.08, 38.56], [-8.01, 6.74, 36.43], [-6.84, 9.08, 35.53], [0.8, 3.81, 33.87], [-6.27, 7.3, 33.85], [-7.98, 6.76, 32.2], [-6.81, 9.11, 31.22], [-5.67, 11.42, 50.77], [-4.5, 13.76, 49.77], [3.11, 8.5, 48.21], [-3.91, 12.01, 48.21], [-5.67, 11.42, 46.64], [-4.5, 13.76, 45.76], [-5.67, 11.42, 43.63], [-4.5, 13.76, 42.69], [3.1, 8.5, 41.1], [-3.92, 12.01, 41.1], [-5.67, 11.42, 39.5], [-4.5, 13.76, 38.56], [-5.67, 11.42, 36.43], [-4.49, 13.77, 35.47], [3.1, 8.52, 33.83], [-3.93, 12.02, 33.8], [-5.69, 11.43, 32.26], [-4.52, 13.78, 31.15], [-2.16, 12.59, 50.77], [-5.67, 5.57, 49.77], [-7.42, 4.99, 48.21], [-5.08, 3.82, 48.21], [-2.16, 12.59, 46.64], [-5.67, 5.57, 45.76], [-2.16, 12.59, 43.63], [-5.67, 5.57, 42.69], [-7.43, 4.99, 41.1], [-5.09, 3.82, 41.1], [-2.16, 12.59, 39.5], [-5.67, 5.57, 38.56], [-2.16, 12.59, 36.43], [-5.68, 5.56, 35.52], [-7.42, 4.98, 33.78], [-5.1, 3.79, 33.85], [-2.16, 12.57, 32.19], [-5.57, 5.52, 31.18], [-3.33, 4.4, 50.77], [-2.16, 6.74, 49.77], [-3.91, 6.16, 48.21], [-1.57, 4.99, 48.21], [-3.33, 4.4, 46.64], [-2.16, 6.74, 45.76], [-3.33, 4.4, 43.63], [-2.16, 6.74, 42.69], [-3.92, 6.16, 41.1], [-1.58, 4.99, 41.1], [-3.33, 4.4, 39.5], [-2.16, 6.74, 38.56], [-3.33, 4.4, 36.43], [-2.16, 6.74, 35.57], [-3.93, 6.13, 33.92], [-1.56, 4.96, 33.94], [-3.3, 4.39, 32.36], [-2.14, 6.73, 31.43], [-4.5, 7.91, 50.77], [-3.33, 10.25, 49.77], [-5.08, 9.67, 48.21], [-2.74, 8.5, 48.21], [-4.5, 7.91, 46.64], [-3.33, 10.25, 45.76], [-4.5, 7.91, 43.63], [-3.33, 10.25, 42.69], [-5.09, 9.67, 41.1], [-2.75, 8.5, 41.1], [-4.5, 7.91, 39.5], [-3.33, 10.25, 38.56], [-4.5, 7.91, 36.43], [-3.34, 10.26, 35.54], [-5.1, 9.68, 33.89], [-2.78, 8.5, 33.94], [-4.5, 7.89, 32.38], [-3.39, 10.16, 31.22], [-0.99, 9.08, 50.77], [0.18, 11.42, 49.77], [-1.57, 10.84, 48.21], [0.77, 9.67, 48.21], [-0.99, 9.08, 46.64], [0.18, 11.42, 45.76], [-0.99, 9.08, 43.63], [0.18, 11.42, 42.69], [-1.58, 10.84, 41.1], [0.76, 9.67, 41.1], [-0.99, 9.08, 39.5], [0.18, 11.42, 38.56], [-0.99, 9.08, 36.43], [0.18, 11.43, 35.53], [-1.62, 10.86, 33.86], [0.77, 9.7, 33.91], [-1.02, 9.08, 32.43], [0.16, 11.36, 31.21], [2.52, 10.25, 50.77], [-0.99, 3.23, 49.77], [-2.74, 2.65, 48.21], [-0.4, 1.48, 48.21], [2.52, 10.25, 46.64], [-0.99, 3.23, 45.76], [2.52, 10.25, 43.63], [-0.99, 3.23, 42.69], [-2.75, 2.65, 41.1], [-0.41, 1.48, 41.1], [2.52, 10.25, 39.5], [-0.99, 3.23, 38.56], [2.52, 10.25, 36.43], [-0.98, 3.22, 35.53], [-2.72, 2.64, 33.86], [-0.38, 1.49, 33.81], [2.51, 10.28, 32.26], [-0.93, 3.34, 31.22], [0.18, 5.57, 50.77], [1.35, 7.91, 49.77], [-0.4, 7.33, 48.21], [1.94, 6.16, 48.21], [0.18, 5.57, 46.64], [1.35, 7.91, 45.76], [0.18, 5.57, 43.63], [1.35, 7.91, 42.69], [-0.41, 7.33, 41.1], [1.93, 6.16, 41.1], [0.18, 5.57, 39.5], [1.35, 7.91, 38.56], [0.18, 5.57, 36.43], [1.36, 7.92, 35.55], [-0.39, 7.34, 33.96], [1.96, 6.19, 33.88], [0.19, 5.59, 32.4], [1.25, 7.99, 31.26]], "largest_force_eV_per_A": 0.072}, "notes_on_the_results": {"warnings": ["The slab of SmSF carries a field, by which its levels are put 0.19 eV lower at the interface than in its middle. The values are less sure for that.", "In the slab of SmSF, the elements' potentials have shifted from the bulk's by amounts that differ by 0.54 eV, and their mean places its edges.", "In r²SCAN's narrower gaps the two crystals' bands overlap, so charge that passes between them may make the offsets too small."]}, "run_times": ["structure search with the learned potential PET-MAD and D3 (249 atoms): 225 s on 16 vCPUs (Intel Xeon).", "r²SCAN+rVV10 potentials and edges of a bulk crystal in our DFT code, 2 runs (6 to 7 atoms): 4 to 9 s each on 16 vCPUs (AMD EPYC).", "HSE06 band edges of a bulk crystal in our DFT code (7 atoms): 9 s on 16 vCPUs (AMD EPYC).", "HSE06 band edges of a bulk crystal in our DFT code (6 atoms): 72 s on 16 vCPUs (Intel Xeon).", "r²SCAN+rVV10 relaxation of a slab in our DFT code, 3 runs (105 to 249 atoms): 36 to 1,608 s each on 16 vCPUs (AMD EPYC, Intel Xeon).", "r²SCAN+rVV10 single point of a slab in our DFT code, 3 runs (105 to 249 atoms): 42 to 421 s each on 16 vCPUs (AMD EPYC)."]}